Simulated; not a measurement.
{"series": "Thermal ALD on δ-Ni₂Si(100) from Ni(CO)4", "what_changes": "the co-reactant", "about": "These values are gathered from the members' own records, and the series may have further members that aren't given here. A pair of members is compared in the methods that have both. The methods disagree on it if two put it in opposite orders, each by more than any stated margin, and it's otherwise too close to tell if one is within that margin. Signs are counted likewise. A percentage is null where the mean size is within the margin. Agreement between methods doesn't show that they're right.", "quantities": [{"quantity": "the lowest temperature at which the film grows, limited or not, in K", "methods_and_checks": ["Our own mean-field simulations of thermal ALD on one face of the film, every 25 °C from 50 to 650 °C, with rate constants from plane-wave DFT: rev-vdW-DF2's structures and vibrations, and each functional's single points. Doses are 10 Pa of the precursor for 2 s and 100 Pa of each co-reactant for 10 s. optB88-vdW is close kin to rev-vdW-DF2, and RPBE has no dispersion, which can give a molecule a false barrier to landing. The model has only the film's own surface and buries free carbon only where a quantity says so, so it can miss the decomposition that ends a real window. It assumes that by-products never return, so that an uphill cycle can run, that a dose of Si or B limits itself, and that just one layer of a compound film can react in a cycle, and mixes freely. It also assumes that H and a co-reactant's own species don't crowd the precursor's, though in DFT's layers they do. Many windows rest on that, so a note gives rev-vdW-DF2's value with shared crowding where it differs. Each cycle has its own list of steps, whose choice can change a carbon-bearing precursor's growth hundreds of times, and decide whether there is any. A full layer can jam, since a step's products need their whole size in it, which can give a false lack of growth. Growth can be very sensitive to those sizes: making one residue 7% smaller cut one cycle's a hundredfold, and giving fragments that differ only in H their own sizes, in place of one, moved some onsets by over 200 K, in several functionals alike. Growth counts as the film's where it's near its composition, the precursor doesn't go on depositing with its residues, and no one foreign solid stays favoured, with over one atom a nm² of its foreign elements on the face, through all the doses (in unlimited growth, the precursor's) of the last cycle, or of most of the last ones where they swing. One usually is after some dose, so a real film may be impure. Growth doesn't count as self-limited where a longer dose of the precursor, or of a co-reactant with Al or Zn, was found to raise the deposit steeply, to several layers. All four functionals put every checked deposition from a halide, a carbonyl or RuO4 too far uphill, by about half of its enthalpy's mean size, so a lack of growth, or etching, may be false even where they agree. This model missed our pass mark against published processes (70% of each outcome right, and temperatures within 50 K, better than guessing their median and 75% in order). So did an earlier version, whose cases guided its changes. It ran at its own doses, on flat faces, and is fitted to no case, but wasn't built blind to any. Growth counted, self-limited or not, at any temperature that the paper tried, unless one foreign solid stayed favoured. The figures are rev-vdW-DF2's. Its new cases are too few for a pass. Of 6 processes that grew the metal, it grew it in 3, but all of those are just old cases with one more dose. In 6 that grew an oxide or a nitride, it grew no metal, but nothing else either. For 7 precursors, its temperatures of decomposition were a mean 219 K from the published ones (42% of the absolute temperature; +162 K with its sign), or 120 K (23%; +40 K) if their carbon can become graphite, against 85 K for guessing their median. Many of the published ones are only upper bounds, and one is disputed. On the old cases, which are no test of the changes, it grew the metal in 19 of the 24 that did (RPBE in 4, and rev-vdW-DF2 in 2 if every adsorbate crowds every other), and wrongly in 3 of the 11 that didn't. It was off by 78 K (16%; +58 K) in 18 lowest reported temperatures of growth, against 47 K for guessing, and by 267 K (50%; +255 K) in 8 of decomposition, or 126 K (24%; +37 K) with graphite, against 86 K. Temperatures outside 50 to 650 °C count as those ends, and without graphite 9 of the 15 precursors didn't decompose below 650 °C. Most of the processes that grew the metal burn the ligands of Ru, Rh or Ir, and none confirms the model's growth from a chloride, or of a silicide or an aluminide. The model also missed our pass mark on published processes for Co, Cu, Ni, Pt, W and four nitrides, with no silicide or aluminide among them. They were listed beforehand, but the model was then changed after runs on closely related cycles, and a few weren't calculated. In rev-vdW-DF2 it grew the metal in 13 of 15 that did (7 if every adsorbate crowds every other, and 4 in RPBE), though two of those were only a Cu precursor's own decomposition. The count stayed at 13 until more of nitrogen's steps were added, which made it 14, but that came after these results had been seen, so the gain is no test. It grew the metal in just 2 of 12 more that had been set aside as poorer tests. It grew a conducting nitride in 2 of 10 that did, and only from 450 °C. Of 28 that gave an oxide, another nitride or nothing, it wrongly grew the conductor in 11 (4 with that crowding), and nothing in 14. With O₂ or O₃ as the only co-reactant, all 12 processes of Co, Cu, Ni and W really gave oxides, but it gave the metal in 7. It was off by a mean 122 K (23% of the absolute temperature; +89 K with its sign) in 11 lowest reported temperatures of growth, most of all on the nitrides, against 79 K for guessing their median. In 11 temperatures of decomposition, many only bounds and none on Cu or Ni, it was off by 264 K (51%; +264 K), or 135 K (26%; +84 K) with graphite, against 66 K. Those figures count as 650 °C the 2 that didn't grow below that, and the 7 that didn't decompose (1 with graphite)."], "members": [{"member": "Si2Cl6 and then H2", "note": "None up to 923 K in rev-vdW-DF2, r²SCAN+rVV10, optB88-vdW and RPBE. Any metal from the precursor by itself grows at this compound face's rates, though it would soon cover the face, so such growth may be false. The precursor's carbon has no sink in the model's main runs, so any that stays shuts the face, and limits the growth by assumption. A lack of deposition by the precursor alone, or a window's upper end, is therefore no sign that it's stable. In the other limit, if its carbon can also become graphite with no barrier, which may be too easy, the precursor alone first goes on depositing at 50 °C in rev-vdW-DF2. Only bare C atoms and chains become graphite, so any other fragments can jam the face, and delay that by over 100 K."}, {"member": "Si2H6", "note": "None up to 923 K in r²SCAN+rVV10 and optB88-vdW. Perhaps lower in rev-vdW-DF2 and RPBE. With shared crowding, 423 K. The cycles already deposit from 398 K in r²SCAN+rVV10 (solid SiO2) and 348 K in optB88-vdW (solid SiO2), and only the favouring of that solid keeps this from counting. How much of it would form wasn't calculated. Any metal from the precursor by itself grows at this compound face's rates, though it would soon cover the face, so such growth may be false. The precursor's carbon has no sink in the model's main runs, so any that stays shuts the face, and limits the growth by assumption. A lack of deposition by the precursor alone, or a window's upper end, is therefore no sign that it's stable. In the other limit, if its carbon can also become graphite with no barrier, which may be too easy, the precursor alone first goes on depositing at 50 °C in rev-vdW-DF2. Only bare C atoms and chains become graphite, so any other fragments can jam the face, and delay that by over 100 K. Near or below the simulated amounts of Si*, DFT's layers rebuild the face or react, so their saturation is unsure, and a real face may go on reacting.", "rev-vdW-DF2": 323.0, "RPBE": 323.0}, {"member": "Si3H8", "note": "None up to 923 K in rev-vdW-DF2, r²SCAN+rVV10, optB88-vdW and RPBE. With shared crowding, 373 K. Any metal from the precursor by itself grows at this compound face's rates, though it would soon cover the face, so such growth may be false. The precursor's carbon has no sink in the model's main runs, so any that stays shuts the face, and limits the growth by assumption. A lack of deposition by the precursor alone, or a window's upper end, is therefore no sign that it's stable. In the other limit, if its carbon can also become graphite with no barrier, which may be too easy, the precursor alone first goes on depositing at 50 °C in rev-vdW-DF2. Only bare C atoms and chains become graphite, so any other fragments can jam the face, and delay that by over 100 K. Near or below the simulated amounts of Si*, DFT's layers rebuild the face or react, so their saturation is unsure, and a real face may go on reacting."}, {"member": "SiCl4 and then H2", "note": "None up to 923 K in rev-vdW-DF2, r²SCAN+rVV10, optB88-vdW and RPBE. Any metal from the precursor by itself grows at this compound face's rates, though it would soon cover the face, so such growth may be false. The precursor's carbon has no sink in the model's main runs, so any that stays shuts the face, and limits the growth by assumption. A lack of deposition by the precursor alone, or a window's upper end, is therefore no sign that it's stable. In the other limit, if its carbon can also become graphite with no barrier, which may be too easy, the precursor alone first goes on depositing at 50 °C in rev-vdW-DF2. Only bare C atoms and chains become graphite, so any other fragments can jam the face, and delay that by over 100 K."}, {"member": "SiH2Cl2", "note": "None up to 923 K in r²SCAN+rVV10. Perhaps lower in rev-vdW-DF2, optB88-vdW and RPBE. With shared crowding, 473 K. The cycles already deposit from 423 K in r²SCAN+rVV10 (solid C), and only the favouring of that solid keeps this from counting. How much of it would form wasn't calculated. Any metal from the precursor by itself grows at this compound face's rates, though it would soon cover the face, so such growth may be false. The precursor's carbon has no sink in the model's main runs, so any that stays shuts the face, and limits the growth by assumption. A lack of deposition by the precursor alone, or a window's upper end, is therefore no sign that it's stable. In the other limit, if its carbon can also become graphite with no barrier, which may be too easy, the precursor alone first goes on depositing at 50 °C in rev-vdW-DF2. Only bare C atoms and chains become graphite, so any other fragments can jam the face, and delay that by over 100 K. ", "rev-vdW-DF2": 323.0, "optB88-vdW": 323.0, "RPBE": 323.0}, {"member": "SiH2I2", "note": "None up to 923 K in r²SCAN+rVV10 and optB88-vdW. Perhaps lower in rev-vdW-DF2. With shared crowding, 698 K. The cycles already deposit from 623 K in r²SCAN+rVV10 (solid C), and only the favouring of that solid keeps this from counting. How much of it would form wasn't calculated. Any metal from the precursor by itself grows at this compound face's rates, though it would soon cover the face, so such growth may be false. The precursor's carbon has no sink in the model's main runs, so any that stays shuts the face, and limits the growth by assumption. A lack of deposition by the precursor alone, or a window's upper end, is therefore no sign that it's stable. In the other limit, if its carbon can also become graphite with no barrier, which may be too easy, the precursor alone first goes on depositing at 50 °C in rev-vdW-DF2. Only bare C atoms and chains become graphite, so any other fragments can jam the face, and delay that by over 100 K. NiI2 leaves as fast as its vapour pressure in the model allows at 275 to 400 °C in r²SCAN+rVV10. That rate is an upper bound, and the pressure can be several powers of ten off, so any etching, onset or end of growth there is unsure. Near or below the simulated amounts of Si*, DFT's layers rebuild the face or react, so their saturation is unsure, and a real face may go on reacting.", "rev-vdW-DF2": 323.0, "RPBE": 923.0}, {"member": "SiH3CH3", "note": "None up to 923 K in rev-vdW-DF2, r²SCAN+rVV10, optB88-vdW and RPBE. The cycles already deposit from 373 K in rev-vdW-DF2 (solid C), 573 K in r²SCAN+rVV10 (solid C) and 348 K in RPBE (solid C), and only the favouring of that solid keeps this from counting. How much of it would form wasn't calculated. Any metal from the precursor by itself grows at this compound face's rates, though it would soon cover the face, so such growth may be false. The precursor's carbon has no sink in the model's main runs, so any that stays shuts the face, and limits the growth by assumption. A lack of deposition by the precursor alone, or a window's upper end, is therefore no sign that it's stable. In the other limit, if its carbon can also become graphite with no barrier, which may be too easy, the precursor alone first goes on depositing at 50 °C in rev-vdW-DF2. Only bare C atoms and chains become graphite, so any other fragments can jam the face, and delay that by over 100 K. Near or below the simulated amounts of Si*, DFT's layers rebuild the face or react, so their saturation is unsure, and a real face may go on reacting."}, {"member": "SiH3Cl", "note": "None up to 923 K in rev-vdW-DF2, r²SCAN+rVV10 and optB88-vdW. Any metal from the precursor by itself grows at this compound face's rates, though it would soon cover the face, so such growth may be false. The precursor's carbon has no sink in the model's main runs, so any that stays shuts the face, and limits the growth by assumption. A lack of deposition by the precursor alone, or a window's upper end, is therefore no sign that it's stable. In the other limit, if its carbon can also become graphite with no barrier, which may be too easy, the precursor alone first goes on depositing at 50 °C in rev-vdW-DF2. Only bare C atoms and chains become graphite, so any other fragments can jam the face, and delay that by over 100 K. Near or below the simulated amounts of Si* and SiCl*, DFT's layers rebuild the face or react, so their saturation is unsure, and a real face may go on reacting.", "RPBE": 423.0}, {"member": "SiH3N(CH3)2", "note": "None up to 923 K in rev-vdW-DF2, r²SCAN+rVV10 and optB88-vdW. The cycles already deposit from 398 K in RPBE (solid C), and only the favouring of that solid keeps this from counting. How much of it would form wasn't calculated. Any metal from the precursor by itself grows at this compound face's rates, though it would soon cover the face, so such growth may be false. The precursor's carbon has no sink in the model's main runs, so any that stays shuts the face, and limits the growth by assumption. A lack of deposition by the precursor alone, or a window's upper end, is therefore no sign that it's stable. In the other limit, if its carbon can also become graphite with no barrier, which may be too easy, the precursor alone first goes on depositing at 50 °C in rev-vdW-DF2. Only bare C atoms and chains become graphite, so any other fragments can jam the face, and delay that by over 100 K. Near or below the simulated amounts of Si*, DFT's layers rebuild the face or react, so their saturation is unsure, and a real face may go on reacting.", "RPBE": 798.0}, {"member": "SiH4", "note": "None up to 923 K in rev-vdW-DF2, r²SCAN+rVV10, optB88-vdW and RPBE. Any metal from the precursor by itself grows at this compound face's rates, though it would soon cover the face, so such growth may be false. The precursor's carbon has no sink in the model's main runs, so any that stays shuts the face, and limits the growth by assumption. A lack of deposition by the precursor alone, or a window's upper end, is therefore no sign that it's stable. In the other limit, if its carbon can also become graphite with no barrier, which may be too easy, the precursor alone first goes on depositing at 50 °C in rev-vdW-DF2. Only bare C atoms and chains become graphite, so any other fragments can jam the face, and delay that by over 100 K. Near or below the simulated amounts of Si*, DFT's layers rebuild the face or react, so their saturation is unsure, and a real face may go on reacting."}, {"member": "SiH4 and then H2", "note": "None up to 923 K in rev-vdW-DF2, r²SCAN+rVV10, optB88-vdW and RPBE. Any metal from the precursor by itself grows at this compound face's rates, though it would soon cover the face, so such growth may be false. The precursor's carbon has no sink in the model's main runs, so any that stays shuts the face, and limits the growth by assumption. A lack of deposition by the precursor alone, or a window's upper end, is therefore no sign that it's stable. In the other limit, if its carbon can also become graphite with no barrier, which may be too easy, the precursor alone first goes on depositing at 50 °C in rev-vdW-DF2. Only bare C atoms and chains become graphite, so any other fragments can jam the face, and delay that by over 100 K. Near or below the simulated amounts of Si*, DFT's layers rebuild the face or react, so their saturation is unsure, and a real face may go on reacting."}, {"member": "SiHCl3 and then H2", "note": "None up to 923 K in rev-vdW-DF2 and r²SCAN+rVV10. The cycles already deposit from 923 K in rev-vdW-DF2 (solid C), 848 K in r²SCAN+rVV10 (solid C) and 898 K in optB88-vdW (solid C), and only the favouring of that solid keeps this from counting. How much of it would form wasn't calculated. Any metal from the precursor by itself grows at this compound face's rates, though it would soon cover the face, so such growth may be false. The precursor's carbon has no sink in the model's main runs, so any that stays shuts the face, and limits the growth by assumption. A lack of deposition by the precursor alone, or a window's upper end, is therefore no sign that it's stable. In the other limit, if its carbon can also become graphite with no barrier, which may be too easy, the precursor alone first goes on depositing at 50 °C in rev-vdW-DF2. Only bare C atoms and chains become graphite, so any other fragments can jam the face, and delay that by over 100 K. NiCl2 leaves as fast as its vapour pressure in the model allows at 325 to 600 °C in r²SCAN+rVV10. That rate is an upper bound, and the pressure can be several powers of ten off, so any etching, onset or end of growth there is unsure.", "optB88-vdW": 923.0, "RPBE": 898.0}], "agreement": {"margin": 25.0, "all methods but RPBE": {"on_each_member's_sign": {"agree": 1, "disagree": 0}, "on_each_pair's_order": {"agree": 0, "disagree": 0}}, "all methods": {"on_each_member's_sign": {"agree": 4, "disagree": 0}, "on_each_pair's_order": {"agree": 1, "disagree": 0, "too_close_to_tell": 3}}, "RPBE against rev-vdW-DF2": {"on_each_member's_sign": {"agree": 3, "disagree": 0}, "on_each_pair's_order": {"agree": 0, "disagree": 0, "too_close_to_tell": 3}, "mean_difference": 200.0, "mean_absolute_difference_as_percent_of_the_mean_size": 61.9, "mean_absolute_difference_in_changes_between_members_as_percent_of_their_mean_size": null}}}, {"quantity": "the width of the film's window of self-limited growth up to 400 °C, in K (25 for each temperature in it)", "methods_and_checks": ["Our own mean-field simulations of thermal ALD on one face of the film, every 25 °C from 50 to 650 °C, with rate constants from plane-wave DFT: rev-vdW-DF2's structures and vibrations, and each functional's single points. Doses are 10 Pa of the precursor for 2 s and 100 Pa of each co-reactant for 10 s. optB88-vdW is close kin to rev-vdW-DF2, and RPBE has no dispersion, which can give a molecule a false barrier to landing. The model has only the film's own surface and buries free carbon only where a quantity says so, so it can miss the decomposition that ends a real window. It assumes that by-products never return, so that an uphill cycle can run, that a dose of Si or B limits itself, and that just one layer of a compound film can react in a cycle, and mixes freely. It also assumes that H and a co-reactant's own species don't crowd the precursor's, though in DFT's layers they do. Many windows rest on that, so a note gives rev-vdW-DF2's value with shared crowding where it differs. Each cycle has its own list of steps, whose choice can change a carbon-bearing precursor's growth hundreds of times, and decide whether there is any. A full layer can jam, since a step's products need their whole size in it, which can give a false lack of growth. Growth can be very sensitive to those sizes: making one residue 7% smaller cut one cycle's a hundredfold, and giving fragments that differ only in H their own sizes, in place of one, moved some onsets by over 200 K, in several functionals alike. Growth counts as the film's where it's near its composition, the precursor doesn't go on depositing with its residues, and no one foreign solid stays favoured, with over one atom a nm² of its foreign elements on the face, through all the doses (in unlimited growth, the precursor's) of the last cycle, or of most of the last ones where they swing. One usually is after some dose, so a real film may be impure. Growth doesn't count as self-limited where a longer dose of the precursor, or of a co-reactant with Al or Zn, was found to raise the deposit steeply, to several layers. All four functionals put every checked deposition from a halide, a carbonyl or RuO4 too far uphill, by about half of its enthalpy's mean size, so a lack of growth, or etching, may be false even where they agree. This model missed our pass mark against published processes (70% of each outcome right, and temperatures within 50 K, better than guessing their median and 75% in order). So did an earlier version, whose cases guided its changes. It ran at its own doses, on flat faces, and is fitted to no case, but wasn't built blind to any. Growth counted, self-limited or not, at any temperature that the paper tried, unless one foreign solid stayed favoured. The figures are rev-vdW-DF2's. Its new cases are too few for a pass. Of 6 processes that grew the metal, it grew it in 3, but all of those are just old cases with one more dose. In 6 that grew an oxide or a nitride, it grew no metal, but nothing else either. For 7 precursors, its temperatures of decomposition were a mean 219 K from the published ones (42% of the absolute temperature; +162 K with its sign), or 120 K (23%; +40 K) if their carbon can become graphite, against 85 K for guessing their median. Many of the published ones are only upper bounds, and one is disputed. On the old cases, which are no test of the changes, it grew the metal in 19 of the 24 that did (RPBE in 4, and rev-vdW-DF2 in 2 if every adsorbate crowds every other), and wrongly in 3 of the 11 that didn't. It was off by 78 K (16%; +58 K) in 18 lowest reported temperatures of growth, against 47 K for guessing, and by 267 K (50%; +255 K) in 8 of decomposition, or 126 K (24%; +37 K) with graphite, against 86 K. Temperatures outside 50 to 650 °C count as those ends, and without graphite 9 of the 15 precursors didn't decompose below 650 °C. Most of the processes that grew the metal burn the ligands of Ru, Rh or Ir, and none confirms the model's growth from a chloride, or of a silicide or an aluminide. The model also missed our pass mark on published processes for Co, Cu, Ni, Pt, W and four nitrides, with no silicide or aluminide among them. They were listed beforehand, but the model was then changed after runs on closely related cycles, and a few weren't calculated. In rev-vdW-DF2 it grew the metal in 13 of 15 that did (7 if every adsorbate crowds every other, and 4 in RPBE), though two of those were only a Cu precursor's own decomposition. The count stayed at 13 until more of nitrogen's steps were added, which made it 14, but that came after these results had been seen, so the gain is no test. It grew the metal in just 2 of 12 more that had been set aside as poorer tests. It grew a conducting nitride in 2 of 10 that did, and only from 450 °C. Of 28 that gave an oxide, another nitride or nothing, it wrongly grew the conductor in 11 (4 with that crowding), and nothing in 14. With O₂ or O₃ as the only co-reactant, all 12 processes of Co, Cu, Ni and W really gave oxides, but it gave the metal in 7. It was off by a mean 122 K (23% of the absolute temperature; +89 K with its sign) in 11 lowest reported temperatures of growth, most of all on the nitrides, against 79 K for guessing their median. In 11 temperatures of decomposition, many only bounds and none on Cu or Ni, it was off by 264 K (51%; +264 K), or 135 K (26%; +84 K) with graphite, against 66 K. Those figures count as 650 °C the 2 that didn't grow below that, and the 7 that didn't decompose (1 with graphite)."], "members": [{"member": "Si2Cl6 and then H2", "note": "Any metal from the precursor by itself grows at this compound face's rates, though it would soon cover the face, so such growth may be false. The precursor's carbon has no sink in the model's main runs, so any that stays shuts the face, and limits the growth by assumption. A lack of deposition by the precursor alone, or a window's upper end, is therefore no sign that it's stable. In the other limit, if its carbon can also become graphite with no barrier, which may be too easy, the precursor alone first goes on depositing at 50 °C in rev-vdW-DF2. Only bare C atoms and chains become graphite, so any other fragments can jam the face, and delay that by over 100 K.", "rev-vdW-DF2": 0.0, "r²SCAN+rVV10": 0.0, "optB88-vdW": 0.0, "RPBE": 0.0}, {"member": "Si2H6", "note": "Any metal from the precursor by itself grows at this compound face's rates, though it would soon cover the face, so such growth may be false. The precursor's carbon has no sink in the model's main runs, so any that stays shuts the face, and limits the growth by assumption. A lack of deposition by the precursor alone, or a window's upper end, is therefore no sign that it's stable. In the other limit, if its carbon can also become graphite with no barrier, which may be too easy, the precursor alone first goes on depositing at 50 °C in rev-vdW-DF2. Only bare C atoms and chains become graphite, so any other fragments can jam the face, and delay that by over 100 K. Near or below the simulated amounts of Si*, DFT's layers rebuild the face or react, so their saturation is unsure, and a real face may go on reacting.", "rev-vdW-DF2": 0.0, "r²SCAN+rVV10": 0.0, "optB88-vdW": 0.0, "RPBE": 0.0}, {"member": "Si3H8", "note": "Any metal from the precursor by itself grows at this compound face's rates, though it would soon cover the face, so such growth may be false. The precursor's carbon has no sink in the model's main runs, so any that stays shuts the face, and limits the growth by assumption. A lack of deposition by the precursor alone, or a window's upper end, is therefore no sign that it's stable. In the other limit, if its carbon can also become graphite with no barrier, which may be too easy, the precursor alone first goes on depositing at 50 °C in rev-vdW-DF2. Only bare C atoms and chains become graphite, so any other fragments can jam the face, and delay that by over 100 K. Near or below the simulated amounts of Si*, DFT's layers rebuild the face or react, so their saturation is unsure, and a real face may go on reacting.", "rev-vdW-DF2": 0.0, "r²SCAN+rVV10": 0.0, "optB88-vdW": 0.0, "RPBE": 0.0}, {"member": "SiCl4 and then H2", "note": "Any metal from the precursor by itself grows at this compound face's rates, though it would soon cover the face, so such growth may be false. The precursor's carbon has no sink in the model's main runs, so any that stays shuts the face, and limits the growth by assumption. A lack of deposition by the precursor alone, or a window's upper end, is therefore no sign that it's stable. In the other limit, if its carbon can also become graphite with no barrier, which may be too easy, the precursor alone first goes on depositing at 50 °C in rev-vdW-DF2. Only bare C atoms and chains become graphite, so any other fragments can jam the face, and delay that by over 100 K.", "rev-vdW-DF2": 0.0, "r²SCAN+rVV10": 0.0, "optB88-vdW": 0.0, "RPBE": 0.0}, {"member": "SiH2Cl2", "note": "Any metal from the precursor by itself grows at this compound face's rates, though it would soon cover the face, so such growth may be false. The precursor's carbon has no sink in the model's main runs, so any that stays shuts the face, and limits the growth by assumption. A lack of deposition by the precursor alone, or a window's upper end, is therefore no sign that it's stable. In the other limit, if its carbon can also become graphite with no barrier, which may be too easy, the precursor alone first goes on depositing at 50 °C in rev-vdW-DF2. Only bare C atoms and chains become graphite, so any other fragments can jam the face, and delay that by over 100 K. ", "rev-vdW-DF2": 0.0, "r²SCAN+rVV10": 0.0, "optB88-vdW": 0.0, "RPBE": 0.0}, {"member": "SiH2I2", "note": "Any metal from the precursor by itself grows at this compound face's rates, though it would soon cover the face, so such growth may be false. The precursor's carbon has no sink in the model's main runs, so any that stays shuts the face, and limits the growth by assumption. A lack of deposition by the precursor alone, or a window's upper end, is therefore no sign that it's stable. In the other limit, if its carbon can also become graphite with no barrier, which may be too easy, the precursor alone first goes on depositing at 50 °C in rev-vdW-DF2. Only bare C atoms and chains become graphite, so any other fragments can jam the face, and delay that by over 100 K. NiI2 leaves as fast as its vapour pressure in the model allows at 275 to 400 °C in r²SCAN+rVV10. That rate is an upper bound, and the pressure can be several powers of ten off, so any etching, onset or end of growth there is unsure. Near or below the simulated amounts of Si*, DFT's layers rebuild the face or react, so their saturation is unsure, and a real face may go on reacting.", "rev-vdW-DF2": 0.0, "r²SCAN+rVV10": 0.0, "optB88-vdW": 0.0, "RPBE": 0.0}, {"member": "SiH3CH3", "note": "Any metal from the precursor by itself grows at this compound face's rates, though it would soon cover the face, so such growth may be false. The precursor's carbon has no sink in the model's main runs, so any that stays shuts the face, and limits the growth by assumption. A lack of deposition by the precursor alone, or a window's upper end, is therefore no sign that it's stable. In the other limit, if its carbon can also become graphite with no barrier, which may be too easy, the precursor alone first goes on depositing at 50 °C in rev-vdW-DF2. Only bare C atoms and chains become graphite, so any other fragments can jam the face, and delay that by over 100 K. Near or below the simulated amounts of Si*, DFT's layers rebuild the face or react, so their saturation is unsure, and a real face may go on reacting.", "rev-vdW-DF2": 0.0, "r²SCAN+rVV10": 0.0, "optB88-vdW": 0.0, "RPBE": 0.0}, {"member": "SiH3Cl", "note": "Any metal from the precursor by itself grows at this compound face's rates, though it would soon cover the face, so such growth may be false. The precursor's carbon has no sink in the model's main runs, so any that stays shuts the face, and limits the growth by assumption. A lack of deposition by the precursor alone, or a window's upper end, is therefore no sign that it's stable. In the other limit, if its carbon can also become graphite with no barrier, which may be too easy, the precursor alone first goes on depositing at 50 °C in rev-vdW-DF2. Only bare C atoms and chains become graphite, so any other fragments can jam the face, and delay that by over 100 K. Near or below the simulated amounts of Si* and SiCl*, DFT's layers rebuild the face or react, so their saturation is unsure, and a real face may go on reacting.", "rev-vdW-DF2": 0.0, "r²SCAN+rVV10": 0.0, "optB88-vdW": 0.0, "RPBE": 0.0}, {"member": "SiH3N(CH3)2", "note": "Any metal from the precursor by itself grows at this compound face's rates, though it would soon cover the face, so such growth may be false. The precursor's carbon has no sink in the model's main runs, so any that stays shuts the face, and limits the growth by assumption. A lack of deposition by the precursor alone, or a window's upper end, is therefore no sign that it's stable. In the other limit, if its carbon can also become graphite with no barrier, which may be too easy, the precursor alone first goes on depositing at 50 °C in rev-vdW-DF2. Only bare C atoms and chains become graphite, so any other fragments can jam the face, and delay that by over 100 K. Near or below the simulated amounts of Si*, DFT's layers rebuild the face or react, so their saturation is unsure, and a real face may go on reacting.", "rev-vdW-DF2": 0.0, "r²SCAN+rVV10": 0.0, "optB88-vdW": 0.0, "RPBE": 0.0}, {"member": "SiH4", "note": "Any metal from the precursor by itself grows at this compound face's rates, though it would soon cover the face, so such growth may be false. The precursor's carbon has no sink in the model's main runs, so any that stays shuts the face, and limits the growth by assumption. A lack of deposition by the precursor alone, or a window's upper end, is therefore no sign that it's stable. In the other limit, if its carbon can also become graphite with no barrier, which may be too easy, the precursor alone first goes on depositing at 50 °C in rev-vdW-DF2. Only bare C atoms and chains become graphite, so any other fragments can jam the face, and delay that by over 100 K. Near or below the simulated amounts of Si*, DFT's layers rebuild the face or react, so their saturation is unsure, and a real face may go on reacting.", "rev-vdW-DF2": 0.0, "r²SCAN+rVV10": 0.0, "optB88-vdW": 0.0, "RPBE": 0.0}, {"member": "SiH4 and then H2", "note": "Any metal from the precursor by itself grows at this compound face's rates, though it would soon cover the face, so such growth may be false. The precursor's carbon has no sink in the model's main runs, so any that stays shuts the face, and limits the growth by assumption. A lack of deposition by the precursor alone, or a window's upper end, is therefore no sign that it's stable. In the other limit, if its carbon can also become graphite with no barrier, which may be too easy, the precursor alone first goes on depositing at 50 °C in rev-vdW-DF2. Only bare C atoms and chains become graphite, so any other fragments can jam the face, and delay that by over 100 K. Near or below the simulated amounts of Si*, DFT's layers rebuild the face or react, so their saturation is unsure, and a real face may go on reacting.", "rev-vdW-DF2": 0.0, "r²SCAN+rVV10": 0.0, "optB88-vdW": 0.0, "RPBE": 0.0}, {"member": "SiHCl3 and then H2", "note": "Any metal from the precursor by itself grows at this compound face's rates, though it would soon cover the face, so such growth may be false. The precursor's carbon has no sink in the model's main runs, so any that stays shuts the face, and limits the growth by assumption. A lack of deposition by the precursor alone, or a window's upper end, is therefore no sign that it's stable. In the other limit, if its carbon can also become graphite with no barrier, which may be too easy, the precursor alone first goes on depositing at 50 °C in rev-vdW-DF2. Only bare C atoms and chains become graphite, so any other fragments can jam the face, and delay that by over 100 K. NiCl2 leaves as fast as its vapour pressure in the model allows at 325 to 600 °C in r²SCAN+rVV10. That rate is an upper bound, and the pressure can be several powers of ten off, so any etching, onset or end of growth there is unsure.", "rev-vdW-DF2": 0.0, "r²SCAN+rVV10": 0.0, "optB88-vdW": 0.0, "RPBE": 0.0}], "agreement": {"margin": 25.0, "all methods but RPBE": {"on_each_member's_sign": {"agree": 0, "disagree": 0, "too_close_to_tell": 12}, "on_each_pair's_order": {"agree": 0, "disagree": 0, "too_close_to_tell": 66}}, "all methods": {"on_each_member's_sign": {"agree": 0, "disagree": 0, "too_close_to_tell": 12}, "on_each_pair's_order": {"agree": 0, "disagree": 0, "too_close_to_tell": 66}}, "r²SCAN+rVV10 against rev-vdW-DF2": {"on_each_member's_sign": {"agree": 0, "disagree": 0, "too_close_to_tell": 12}, "on_each_pair's_order": {"agree": 0, "disagree": 0, "too_close_to_tell": 66}, "mean_difference": 0.0, "mean_absolute_difference_as_percent_of_the_mean_size": null, "mean_absolute_difference_in_changes_between_members_as_percent_of_their_mean_size": null}, "optB88-vdW against rev-vdW-DF2": {"on_each_member's_sign": {"agree": 0, "disagree": 0, "too_close_to_tell": 12}, "on_each_pair's_order": {"agree": 0, "disagree": 0, "too_close_to_tell": 66}, "mean_difference": 0.0, "mean_absolute_difference_as_percent_of_the_mean_size": null, "mean_absolute_difference_in_changes_between_members_as_percent_of_their_mean_size": null}, "RPBE against rev-vdW-DF2": {"on_each_member's_sign": {"agree": 0, "disagree": 0, "too_close_to_tell": 12}, "on_each_pair's_order": {"agree": 0, "disagree": 0, "too_close_to_tell": 66}, "mean_difference": 0.0, "mean_absolute_difference_as_percent_of_the_mean_size": null, "mean_absolute_difference_in_changes_between_members_as_percent_of_their_mean_size": null}}}]}